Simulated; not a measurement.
{"material": "I4/mmm Na₃PaF₈(001) on P6₃mc ZnO(11-20)", "family": "junctions of semiconductors and insulators", "design": {"substrate": "ZnO", "film": "Na3PaF8", "fit": 1}, "method": "One abrupt interface between two stoichiometric slabs in vacuum, at 0 K, with the film strained to the substrate. Indices are on the axes of each space group's standard setting. Each crystal was relaxed beforehand in r²SCAN+rVV10 in VASP. The learned potential PET-MAD ranked its faces and endings, and with D3 chose the arrangement, and but for magnetic metals and some other magnets set the film's thinning and inner displacements and each slab's far face, which DFT holds as they are. r²SCAN+rVV10 in our DFT code (PAW, 480 eV, dipole correction) relaxed up to 6 Å on each side of the interface, and the same atoms of each slab alone, for up to three pairs of endings. The values are those of the pair with the highest work of separation less the cost of its two cuts, which is the potential's less what the bare slabs gain in DFT. Band edges are those of the unstrained bulk crystals in HSE06, plus any spin–orbit shift from r²SCAN in VASP, lined up by the atoms' potentials in each slab's middle, and followed to the interface along any field there.", "check_against_measurements": {"summary": "The valence offsets were compared with published measurements on 103 pairs, whatever face was measured, and the conduction offsets on 40, many of them derived from measured gaps. They were 0.91 and 0.93 eV off (root mean square). Half of the valence offsets were within 0.38 eV, but 19 missed by over 1 eV, and the worst by 3.9 eV. Sorted afterwards, those with a face that is said to be made neutral by a partly filled plane, or with a warning of a field, did no better than predicting no change, and those with a gap of over 6 eV were about 1.2 eV off. The work and the dipole are unchecked. About a fifth of the library was added after this comparison: most of its magnets, ordered alloys and semimetals, every crystal of over 24 atoms, and those with Pr, Nd or a noble gas.", "properties": {"valence offset": {"bar": "missed, with a mean error in a change of 0.92 eV, against a bar of 0.35 and 1.76 for predicting no change", "least_change_taken_as_resolved": "0.95 eV"}, "conduction offset": {"bar": "missed, with a mean error in a change of 0.70 eV, against a bar of 0.35 and 1.42 for predicting no change", "least_change_taken_as_resolved": "0.95 eV"}}}, "warnings": ["Nothing tests how far the two crystals would react in time, or whether this interface could be grown. Other faces, endings or oxygen contents can give very different values."], "caution": "Some of these results are doubtful; see the notes after them.", "substrate": {"formula": "ZnO", "space_group": "P6_3mc", "lattice_lengths_A": [3.232, 3.232, 5.202], "face": "(11-20)", "cells_in_the_ending": 1, "outer_planes_before_relaxing": "Zn₂O₂, Zn₂O₂ at 1.6 Å", "on_the_relaxed_bare_face": "each element's outermost atom lies at a depth of 0.0 Å for O and 0.2 Å for Zn", "hse06_gap_eV": 2.52, "r2scan_rvv10_gap_without_spin_orbit_coupling_eV": 1.19, "spin_orbit_coupling_included": true, "bare_ionisation_energy_eV": 7.15, "bare_electron_affinity_eV": 4.63}, "film": {"formula": "Na3PaF8", "space_group": "I4/mmm", "lattice_lengths_A": [5.366, 5.366, 10.707], "face": "(001)", "cells_in_the_ending": 1, "outer_planes_before_relaxing": "Na, F₄ at 1.4 Å, NaPa at 2.7 Å (the cut goes through a plane of Na₂, and leaves it partly filled, with Na)", "on_the_relaxed_bare_face": "each element's outermost atom lies at a depth of 0.0 Å for Na, 1.1 Å for F and 2.4 Å for Pa", "note": "The lattice lengths are the unstrained crystal's, and the bare levels the strained film's.", "hse06_gap_eV": 6.31, "r2scan_rvv10_gap_without_spin_orbit_coupling_eV": 4.95, "spin_orbit_coupling_included": true, "bare_ionisation_energy_eV": 7.04, "bare_electron_affinity_eV": 0.73}, "fit": "1 cell of Na₃PaF₈(001) on 1 of ZnO(11-20), with [010] along [0001], in 29.1 Å² and 104 atoms; the film is strained by +4.3% and −3.1% in the plane and +0.8% along its normal", "values": {"valence_offset_eV": -3.06, "conduction_offset_eV": 0.73, "work_of_separation_J_per_m2": 0.76, "shortest_distance_across_A": 2.15, "interface_dipole_eV": -3.17, "alignment": "straddling (type I), with the lower conduction edge in ZnO and the higher valence edge in ZnO"}, "standard_errors": {}, "definitions": {"valence_offset_eV": "The film's valence edge less the substrate's.", "conduction_offset_eV": "The film's conduction edge less the substrate's.", "work_of_separation_J_per_m2": "The energy to part the interface into two relaxed slabs, with the film still strained.", "shortest_distance_across_A": "The shortest distance between an atom of the substrate and one of the film.", "interface_dipole_eV": "How far joining raises the film's levels against the substrate's, from where a common vacuum level puts them."}, "search": ["the learned potential PET-MAD, with D3's dispersion, relaxed 32 placings, and has a work of separation of 0.87 J/m² for this one", "ZnO ends, before relaxing and in one cell of its face, in Zn₂O₂, Zn₂O₂ at 1.6 Å", "Na₃PaF₈ ends, before relaxing and in one cell of its face, in Na, F₄ at 1.4 Å, NaPa at 2.7 Å (the cut goes through a plane of Na₂, and leaves it partly filled, with Na)"], "other_endings": [], "bonding": "shortest distance across 2.15 Å (F–Zn, the film's atom first); contacts within 1.17 times their covalent radii and 0.7 Å of both atoms' shortest: Na–O 6.9 per nm² at 2.33–2.52 Å, Na–Zn 6.9 per nm² at 2.77–2.93 Å", "structure": {"cell_A": [[5.202, 0.0, 0.0], [0.0, 5.598, 0.0], [0.0, 0.0, 57.6]], "symbols": "Zn Zn O O Zn Zn O O Zn Zn O O Zn Zn O O Zn Zn O O Zn Zn O O Zn Zn O O Zn Zn O O Zn Zn O O Zn Zn O O Zn Zn O O Zn Zn O O Zn Zn O O Zn Zn O O Na F F F F Na Pa F F F F Na Na F F F F Na Pa F F F F Na Na F F F F Na Pa F F F F Na Na F F F F Na Pa F F F F Na", "substrate_atoms": 56, "positions_from_the_learned_potential_A": [[5.06, 0.71, 7.48], [2.47, 4.9, 7.49], [3.24, 0.98, 7.24], [0.64, 4.63, 7.24], [5.2, 3.69, 8.81], [2.6, 1.91, 8.81], [3.23, 3.76, 8.86], [0.63, 1.84, 8.86], [5.19, 0.92, 10.49], [2.59, 4.68, 10.49], [3.22, 0.95, 10.46], [0.62, 4.65, 10.46], [0.0, 3.73, 12.08], [2.6, 1.87, 12.08], [3.23, 3.73, 12.08], [0.63, 1.87, 12.08], [0.0, 0.93, 13.7], [2.6, 4.66, 13.7], [3.23, 0.93, 13.7], [0.63, 4.66, 13.7], [0.0, 3.73, 15.31], [2.6, 1.87, 15.31], [3.23, 3.73, 15.31], [0.63, 1.87, 15.31], [0.0, 0.93, 16.93], [2.6, 4.66, 16.93], [3.23, 0.93, 16.93], [0.63, 4.66, 16.93], [0.0, 3.73, 18.54], [2.6, 1.87, 18.54], [3.23, 3.73, 18.54], [0.63, 1.87, 18.54], [0.0, 0.93, 20.16], [2.6, 4.66, 20.16], [3.23, 0.93, 20.16], [0.63, 4.66, 20.16], [0.0, 3.73, 21.78], [2.6, 1.87, 21.78], [3.23, 3.73, 21.78], [0.63, 1.87, 21.78], [0.0, 0.93, 23.4], [2.6, 4.68, 23.37], [3.23, 0.93, 23.37], [0.62, 4.66, 23.4], [0.02, 3.73, 25.05], [2.6, 1.89, 24.97], [3.24, 3.75, 24.96], [0.63, 1.86, 24.99], [0.01, 0.9, 26.65], [2.61, 4.73, 26.54], [3.25, 0.99, 26.59], [0.63, 4.63, 26.71], [5.05, 3.5, 28.24], [2.58, 2.16, 28.02], [3.21, 3.92, 28.17], [0.73, 1.82, 28.17], [3.96, 2.9, 50.36], [0.09, 4.2, 49.31], [0.11, 1.61, 49.3], [2.62, 1.62, 49.3], [2.61, 4.2, 49.3], [3.96, 0.11, 48.02], [1.35, 2.91, 48.0], [2.6, 1.58, 46.73], [2.64, 4.19, 46.72], [0.11, 4.24, 46.73], [0.07, 1.63, 46.72], [1.36, 0.11, 45.36], [3.95, 2.9, 45.27], [2.83, 1.55, 43.85], [2.55, 4.54, 43.85], [5.07, 4.26, 43.84], [0.16, 1.26, 43.84], [1.35, 2.91, 42.59], [3.95, 0.11, 42.59], [5.06, 4.26, 41.33], [0.16, 1.26, 41.33], [2.83, 1.56, 41.33], [2.54, 4.55, 41.33], [3.95, 2.91, 39.93], [1.35, 0.11, 39.85], [0.23, 4.35, 38.46], [5.15, 1.74, 38.45], [2.47, 1.46, 38.45], [2.76, 4.06, 38.45], [3.95, 0.11, 37.19], [1.35, 2.91, 37.19], [2.46, 1.46, 35.93], [2.76, 4.06, 35.94], [0.23, 4.36, 35.94], [5.14, 1.75, 35.94], [1.38, 0.1, 34.61], [4.09, 3.04, 34.39], [3.14, 1.96, 32.44], [3.19, 5.09, 33.44], [0.36, 4.43, 32.86], [0.28, 1.47, 33.19], [1.41, 2.98, 31.65], [4.3, 0.25, 31.72], [0.13, 4.25, 30.17], [0.83, 1.1, 30.77], [3.46, 1.23, 29.84], [2.81, 4.49, 30.97], [1.79, 5.42, 29.23]], "relaxed_positions_A": [[5.06, 0.71, 7.48], [2.47, 4.9, 7.49], [3.24, 0.98, 7.24], [0.64, 4.63, 7.24], [5.2, 3.69, 8.81], [2.6, 1.91, 8.81], [3.23, 3.76, 8.86], [0.63, 1.84, 8.86], [5.19, 0.92, 10.49], [2.59, 4.68, 10.49], [3.22, 0.95, 10.46], [0.62, 4.65, 10.46], [0.0, 3.73, 12.08], [2.6, 1.87, 12.08], [3.23, 3.73, 12.08], [0.63, 1.87, 12.08], [0.0, 0.93, 13.7], [2.6, 4.66, 13.7], [3.23, 0.93, 13.7], [0.63, 4.66, 13.7], [0.0, 3.73, 15.31], [2.6, 1.87, 15.31], [3.23, 3.73, 15.31], [0.63, 1.87, 15.31], [0.0, 0.93, 16.93], [2.6, 4.66, 16.93], [3.23, 0.93, 16.93], [0.63, 4.66, 16.93], [0.0, 3.73, 18.54], [2.6, 1.87, 18.54], [3.23, 3.73, 18.54], [0.63, 1.87, 18.54], [0.0, 0.93, 20.16], [2.6, 4.66, 20.16], [3.23, 0.93, 20.16], [0.63, 4.66, 20.16], [0.0, 3.73, 21.78], [2.6, 1.87, 21.78], [3.23, 3.73, 21.78], [0.63, 1.87, 21.78], [0.0, 0.93, 23.39], [2.6, 4.68, 23.37], [3.23, 0.94, 23.38], [0.62, 4.66, 23.41], [0.02, 3.73, 25.05], [2.6, 1.89, 24.97], [3.25, 3.75, 24.97], [0.63, 1.86, 25.0], [0.01, 0.9, 26.64], [2.61, 4.73, 26.53], [3.25, 0.99, 26.6], [0.63, 4.63, 26.71], [5.04, 3.51, 28.22], [2.58, 2.16, 28.02], [3.2, 3.91, 28.18], [0.73, 1.84, 28.17], [3.98, 2.86, 50.37], [0.11, 4.15, 49.32], [0.12, 1.57, 49.31], [2.64, 1.58, 49.31], [2.63, 4.16, 49.31], [3.98, 0.06, 48.03], [1.37, 2.87, 48.01], [2.62, 1.54, 46.74], [2.66, 4.14, 46.73], [0.13, 4.19, 46.74], [0.09, 1.59, 46.73], [1.38, 0.06, 45.37], [3.97, 2.86, 45.28], [2.85, 1.51, 43.86], [2.57, 4.5, 43.86], [5.09, 4.21, 43.85], [0.18, 1.22, 43.85], [1.37, 2.86, 42.6], [3.97, 0.06, 42.6], [5.08, 4.21, 41.34], [0.18, 1.22, 41.34], [2.85, 1.52, 41.34], [2.56, 4.51, 41.34], [3.97, 2.86, 39.94], [1.37, 0.06, 39.86], [0.25, 4.31, 38.46], [5.17, 1.7, 38.46], [2.49, 1.41, 38.46], [2.78, 4.02, 38.46], [3.97, 0.06, 37.2], [1.37, 2.86, 37.2], [2.48, 1.41, 35.94], [2.78, 4.02, 35.95], [0.25, 4.32, 35.95], [5.16, 1.71, 35.95], [1.38, 0.07, 34.6], [4.11, 3.03, 34.38], [3.16, 1.96, 32.46], [3.2, 5.11, 33.46], [0.34, 4.4, 32.87], [0.28, 1.44, 33.2], [1.42, 2.96, 31.64], [4.29, 0.24, 31.74], [0.09, 4.28, 30.2], [0.81, 1.08, 30.79], [3.44, 1.21, 29.88], [2.79, 4.51, 31.01], [1.77, 5.41, 29.25]], "largest_force_eV_per_A": 0.012}, "notes_on_the_results": {"warnings": ["Na₃PaF₈'s bare levels, and so the dipole, are those of its partly filled plane, and may be far from a real surface's. So may the line-up, where the crystals hardly bond.", "In the joined cell, through much of the slab of Na₃PaF₈, some distances between neighbours have changed by about 0.3 Å beyond any strain, so it may no longer have the structure that is named."]}, "run_times": ["structure search with the learned potential PET-MAD and D3 (104 atoms): 266 s on 16 vCPUs (AMD EPYC).", "r²SCAN+rVV10 potentials and edges of a bulk crystal in our DFT code (4 atoms): 4 s on 16 vCPUs (AMD EPYC).", "HSE06 band edges of a bulk crystal in our DFT code (4 atoms): 13 s on 16 vCPUs (Intel Xeon).", "r²SCAN+rVV10 potentials and edges of a bulk crystal in our DFT code (12 atoms): 8 s on 16 vCPUs (Intel Xeon).", "HSE06 band edges of a bulk crystal in our DFT code (12 atoms): 41 s on 16 vCPUs (AMD EPYC).", "r²SCAN+rVV10 relaxation of a slab in our DFT code, 2 runs (48 to 104 atoms): 101 to 1,337 s each on 16 vCPUs (AMD EPYC).", "r²SCAN+rVV10 single point of a slab in our DFT code, 2 runs (48 to 104 atoms): 55 to 530 s each on 16 vCPUs (AMD EPYC, Intel Xeon).", "r²SCAN+rVV10 relaxation of a slab in our DFT code (56 atoms): 42 s on 16 vCPUs (AMD EPYC).", "r²SCAN+rVV10 single point of a slab in our DFT code (56 atoms): 23 s on 16 vCPUs (AMD EPYC)."]}